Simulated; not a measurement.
{"formula": "Mn4Al13Si4", "space_group": "F-43m", "property": "magnetic ground state among collinear orders", "method": {"name": "r²SCAN", "program": "dft", "known_error": "On metals of V to Ni other than oxides and halides in our tests, it told rightly whether a magnet has a net moment or is an antiferromagnet in 82 of 96, made strong magnets' net moments 14% too large on average, and gave moments to 13 of 22 that have no magnetic order. Its competing phases and elements may have used one too. Put on one zero, their energies agreed within 0.13 meV per atom in nine of ten, but about one magnetic run in fifty ended in another state."}, "notes": ["The moments are spins alone, and a site's is that within a sphere whose radius is about 0.4 of its atom's shortest bond.", "A label such as Al2 counts that element's sites, in the structure's order.", "The polarisation is averaged over about 0.1 eV.", "Moments that are too large can reverse the polarisation's sign, as they do in iron.", "In our tests r²SCAN made most magnetic metals' net moments too large, a few by over half. A weak moment can be several times too large, and even a large one may not be real."], "caution": "Some of these results are doubtful; see the notes after them.", "structure": {"cell": {"a": 10.761}, "sites": [["Mn", "16e", 0.343, 0.343, 0.343], ["Al", "4a", 0, 0, 0], ["Al", "24f", 0.3058, 0, 0], ["Al", "24g", 0.5605, 0.25, 0.25], ["Si", "16e", 0.1289, 0.1289, 0.1289]], "relaxed_in": "r²SCAN", "starting_structure": "a guess, made by putting other elements into another crystal's structure, and relaxing or resizing it with learned potentials"}, "values": {"magnetic_order": "ferrimagnetic", "kind_of_order_is_decided_in_this_method": false, "net_moment_μB_per_formula_unit": 1.58, "magnetisation_T": 0.059, "site_moments_μB": {"Mn": [1.21, -1.58], "Al2": -0.02, "Al3": 0.0, "Si": [-0.01, -0.05]}, "spin_polarisation_at_fermi_level_percent": 36, "list_of_orders": [{"order": "the ground state's order (spins opposed in half of the Mn–Mn pairs at 2.83 Å, half at 4.75 Å and half at 6.64 Å)", "energy_meV_per_magnetic_atom": -7.4}, {"order": "spins opposed in none of the Mn–Mn pairs at 2.83 Å, 2/3 at 4.75 Å and 2/3 at 6.64 Å", "energy_meV_per_magnetic_atom": -7.2}, {"order": "spins opposed in 2/3 of the Mn–Mn pairs at 2.83 Å, none at 4.75 Å and 2/3 at 6.64 Å", "energy_meV_per_magnetic_atom": -1.6}, {"order": "parallel spins (0.6 μB on Mn)", "energy_meV_per_magnetic_atom": 0}]}, "ground_state": {"method": "r²SCAN", "program": "dft", "energy_above_hull_meV_per_atom": 48}, "notes_on_the_results": {"notes": ["By their coarse meshes of k-points, the list's energies can be several meV off.", "The magnetic order is undecided, since the lowest states are too close to rank with confidence. One of them has opposed spins and no net moment, and the values are for another. Spins are opposed in half of the Mn–Mn pairs at 2.83 Å.", "This is the lowest state found from 12 collinear starts. The list's distances and energies, per Mn, are from rougher runs with fewer k-points, on the structure relaxed from parallel spins. With the two compared states relaxed and with the full k-points, this state lies 10.1 meV per Mn below parallel spins. The list leaves out further states, from +3.4 up.", "In its magnetic order, a distortion strains the crystal by up to 0.3% and shifts atoms by up to 0.03 Å, which is averaged out in the structure that is given."]}}